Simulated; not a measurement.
{"material": "Pmmn TaNi₃(001) on P6₃/mmc WS₂(0001)", "family": "metals on semiconductors and insulators", "design": {"substrate": "WS2", "film": "TaNi3", "fit": 1}, "method": "One abrupt interface between two stoichiometric slabs in vacuum, at 0 K, with the film strained to the substrate. Indices are on the axes of each space group's standard setting. Each crystal was relaxed beforehand in r²SCAN+rVV10 in VASP. The learned potential PET-MAD ranked its faces and endings, and with D3 chose the arrangement, and but for magnetic metals and some other magnets set the film's thinning and inner displacements and each slab's far face, which DFT holds as they are. r²SCAN+rVV10 in our DFT code (PAW, 480 eV, dipole correction) relaxed up to 6 Å on each side of the interface, and the same atoms of each slab alone, for up to three pairs of endings. The values are those of the pair with the highest work of separation less the cost of its two cuts, which is the potential's less what the bare slabs gain in DFT. Band edges are those of the unstrained bulk crystals in HSE06, plus any spin–orbit shift from r²SCAN in VASP, lined up by the atoms' potentials in each slab's middle, and followed to the interface along any field there.", "check_against_measurements": {"summary": "The barriers were compared with published measurements on 249 pairs, whatever face was measured and with a pair's two barriers related by its measured gap, and were 0.45 eV off for electrons and 0.53 for holes (root mean square), with the largest misses on wide gaps. Their differences between two substrates under one metal beat predicting none, though for electrons only narrowly without the gaps of over 5 eV, but those between two metals on one substrate didn't: they were 0.44 eV off against 0.38, though 70% of those measured at 0.2 eV or more had the right sign. The works were compared with those of 62 pairs, mostly from liquid drops on ceramics or glass and then raised by 28% (the median by which the solid metals' calculated surface energies exceed their liquids' measured surface tensions), and were 0.76 J/m² too high on average, most of all on nitrides, SiC and diamond, and their differences were worse than predicting none (1.04 against 0.54 J/m²). The dipole is unchecked. Where two metals' barriers were calculated to differ by 0.65 eV or more, the measured difference was typically a third of that, so a ranking of metals is the calculation's, and may not hold in real contacts. The 25 electron barriers that were calculated at 0.6 eV or less, with 1.5 eV or more for holes, were 0.5 eV too low on average. About a fifth of the library was added after this comparison: most of its magnets, ordered alloys and semimetals, every crystal of over 24 atoms, and those with Pr, Nd or a noble gas. Eleven electron barriers with those metals, seven of them Cr's, were then 0.77 eV off, or 0.43 without Cr on BN, which was 2.2 eV too low. Three more were stopped unfinished.", "properties": {"electron barrier": {"bar": "missed, with an error in a change of substrate of 0.63 eV, against a bar of 0.40 and 1.31 for predicting no change", "least_change_taken_as_resolved": "0.65 eV"}, "hole barrier": {"bar": "missed, with an error in a change of substrate of 0.80 eV, against a bar of 0.40 and 1.71 for predicting no change", "least_change_taken_as_resolved": "0.8 eV"}}, "failed": {"a barrier's change between two metals on one substrate": "an error of 0.44 eV, against a bar of 0.40 and 0.38 for predicting no change", "work of separation": "an error in a change of 1.04 J/m², against a bar of 0.45 and 0.54 for predicting no change"}}, "known_limit": "Against measurements of liquid metals on crystals with a gap, this method's works of separation did worse than predicting no change. They are those of ideal, clean faces, and can be many times the measured ones, above all on diamond, SiC and nitrides.", "warnings": ["Nothing tests how far the two crystals would react in time, or whether this interface could be grown. Other faces, endings or oxygen contents can give very different values."], "substrate": {"formula": "WS2", "space_group": "P6_3/mmc", "lattice_lengths_A": [3.167, 3.167, 12.419], "face": "(0001)", "cells_in_the_ending": 1, "outer_planes_before_relaxing": "S, W at 1.6 Å", "on_the_relaxed_bare_face": "each element's outermost atom lies at a depth of 0.0 Å for S and 1.6 Å for W", "hse06_gap_eV": 1.5, "r2scan_rvv10_gap_without_spin_orbit_coupling_eV": 1.11, "spin_orbit_coupling_included": true, "bare_ionisation_energy_eV": 5.46, "bare_electron_affinity_eV": 3.95}, "film": {"formula": "TaNi3", "space_group": "Pmmn", "lattice_lengths_A": [4.198, 5.043, 4.493], "face": "(001)", "cells_in_the_ending": 1, "outer_planes_before_relaxing": "Ni₂, TaNi at 0.8 Å, TaNi at 2.3 Å", "on_the_relaxed_bare_face": "each element's outermost atom lies at a depth of 0.0 Å for Ni and 0.8 Å for Ta", "note": "The lattice lengths are the unstrained crystal's, and the bare levels the strained film's.", "bare_work_function_eV": 4.89}, "fit": "4 cells of TaNi₃(001) on 10 of WS₂(0001), with [100] along [5-4-10], in 86.9 Å² and 216 atoms; the film is strained by +4.7% and −2.0% in the plane and −0.8% along its normal", "values": {"electron_barrier_eV": 0.7, "hole_barrier_eV": 0.8, "work_of_separation_J_per_m2": 1.17, "shortest_distance_across_A": 2.17, "interface_dipole_eV": 0.24}, "standard_errors": {}, "definitions": {"electron_barrier_eV": "The substrate's conduction edge less the Fermi level.", "hole_barrier_eV": "The Fermi level less the substrate's valence edge.", "work_of_separation_J_per_m2": "The energy to part the interface into two relaxed slabs, with the film still strained.", "shortest_distance_across_A": "The shortest distance between an atom of the substrate and one of the film.", "interface_dipole_eV": "How far joining raises the film's levels against the substrate's, from where a common vacuum level puts them."}, "search": ["the learned potential PET-MAD, with D3's dispersion, relaxed 32 placings, and has a work of separation of 1.66 J/m² for this one", "WS₂ ends, before relaxing and in one cell of its face, in S, W at 1.6 Å", "TaNi₃ ends, before relaxing and in one cell of its face, in Ni₂, TaNi at 0.8 Å, TaNi at 2.3 Å"], "other_endings": [], "bonding": "shortest distance across 2.17 Å (Ni–S, the film's atom first); contacts within 1.17 times their covalent radii and 0.7 Å of both atoms' shortest: Ni–S 10.4 per nm² at 2.17–2.36 Å, Ta–S 2.3 per nm² at 2.78–2.79 Å", "structure": {"cell_A": [[-1.584, 8.229, 0.0], [-9.502, -5.486, 0.0], [0.0, 0.0, 50.4]], "symbols": "S W S S W S S W S S W S S W S S W S S W S S W S S W S S W S S W S S W S S W S S W S S W S S W S S W S S W S S W S S W S S W S S W S S W S S W S S W S S W S S W S S W S S W S S W S S W S S W S S W S S W S S W S S W S S W S S W S S W S S W S Ni Ni Ni Ta Ta Ni Ni Ni Ni Ni Ni Ta Ta Ni Ni Ni Ni Ni Ni Ta Ta Ni Ni Ni Ni Ni Ni Ta Ta Ni Ni Ni Ni Ni Ni Ta Ta Ni Ni Ni Ni Ni Ni Ta Ta Ni Ni Ni Ni Ni Ni Ta Ta Ni Ni Ni Ni Ni Ni Ta Ta Ni Ni Ni Ni Ni Ni Ta Ta Ni Ni Ni Ni Ni Ni Ta Ta Ni Ni Ni Ni Ni Ni Ta Ta Ni Ni Ni Ni Ni Ni Ta Ta Ni Ni Ni", "substrate_atoms": 120, "positions_from_the_learned_potential_A": [[-6.33, -1.83, 7.44], [-7.92, -0.92, 9.0], [-6.33, -1.83, 10.56], [-7.92, -0.91, 13.61], [-6.33, -1.83, 15.18], [-7.92, -0.91, 16.74], [-6.33, -1.83, 19.82], [-7.92, -0.91, 21.39], [-6.33, -1.83, 22.95], [-7.92, -0.91, 26.01], [-6.34, -1.82, 27.57], [-7.93, -0.9, 29.13], [-7.92, 0.91, 7.44], [-9.5, 1.83, 9.0], [-7.92, 0.91, 10.56], [-9.5, 1.83, 13.61], [-7.92, 0.91, 15.18], [-9.5, 1.83, 16.74], [-7.92, 0.91, 19.82], [-9.5, 1.83, 21.39], [-7.92, 0.91, 22.95], [-9.5, 1.82, 25.99], [-7.93, 0.93, 27.57], [-9.51, 1.84, 29.17], [-4.75, 6.4, 7.44], [-4.75, -0.92, 9.0], [-4.75, 6.4, 10.56], [-4.75, -0.91, 13.61], [-3.17, -1.83, 15.18], [-4.75, -0.91, 16.74], [-3.17, -1.83, 19.82], [-4.75, -0.91, 21.39], [-3.17, -1.83, 22.95], [-4.74, -0.91, 26.04], [-3.17, -1.82, 27.62], [-4.79, -0.9, 29.18], [-4.75, 0.91, 7.44], [-6.34, 1.83, 9.0], [-4.75, 0.91, 10.56], [-6.33, 1.83, 13.61], [-4.75, 0.91, 15.18], [-6.33, 1.83, 16.74], [-4.75, 0.91, 19.82], [-6.33, 1.83, 21.39], [-4.75, 0.91, 22.95], [-6.33, 1.85, 26.02], [-4.76, 0.92, 27.6], [-6.37, 1.84, 29.17], [-6.33, 3.66, 7.44], [-7.92, 4.57, 9.0], [-6.33, 3.66, 10.56], [-7.92, 4.57, 13.61], [-6.33, 3.66, 15.18], [-7.92, 4.57, 16.74], [-6.33, 3.66, 19.82], [-7.92, 4.57, 21.39], [-6.33, 3.66, 22.95], [-7.91, 4.57, 26.01], [-6.33, 3.67, 27.6], [-6.38, -3.66, 29.12], [-1.58, 0.91, 7.44], [-3.17, 1.83, 9.0], [-1.58, 0.91, 10.56], [-3.17, 1.83, 13.61], [-1.58, 0.91, 15.18], [-3.17, 1.83, 16.74], [-1.58, 0.91, 19.82], [-3.17, 1.83, 21.39], [-1.58, 0.91, 22.95], [-3.18, 1.83, 26.03], [-1.59, 0.9, 27.56], [-3.15, 1.79, 29.16], [-3.17, 3.66, 7.44], [-4.75, 4.57, 9.0], [-3.17, 3.66, 10.56], [-4.75, 4.57, 13.61], [-3.17, 3.66, 15.18], [-4.75, 4.57, 16.74], [-3.17, 3.66, 19.82], [-4.75, 4.57, 21.39], [-3.17, 3.66, 22.95], [-4.74, 4.58, 26.06], [-3.17, 3.65, 27.62], [-4.75, 4.6, 29.24], [-9.5, 3.66, 7.44], [-9.5, -3.66, 9.0], [-9.5, 3.66, 10.56], [-9.5, -3.66, 13.61], [-7.92, -4.57, 15.18], [-9.5, -3.66, 16.74], [-7.92, -4.57, 19.82], [-9.5, -3.66, 21.39], [-7.92, -4.57, 22.95], [-9.51, -3.67, 25.99], [-9.52, 3.64, 27.55], [-9.5, -3.69, 29.11], [-9.5, -1.83, 7.44], [-1.58, 4.57, 9.0], [-9.5, -1.83, 10.56], [-1.58, 4.57, 13.61], [-9.5, -1.83, 15.18], [-1.58, 4.57, 16.74], [-9.5, -1.83, 19.82], [-1.58, 4.57, 21.39], [-9.5, -1.83, 22.95], [-1.6, 4.55, 26.03], [-9.49, -1.84, 27.56], [-1.54, 4.58, 29.13], [-1.58, 6.4, 7.44], [-3.17, 7.31, 9.0], [-1.58, 6.4, 10.56], [-3.17, 7.31, 13.61], [-1.58, 6.4, 15.18], [-3.17, 7.31, 16.74], [-1.58, 6.4, 19.82], [-3.17, 7.31, 21.39], [-1.58, 6.4, 22.95], [-3.18, 7.29, 26.01], [-1.57, 6.41, 27.56], [-3.15, 7.31, 29.15], [-3.88, 6.84, 42.96], [-10.85, 1.69, 42.96], [-1.42, 0.84, 42.32], [-4.0, 0.49, 42.18], [-2.61, 7.01, 40.85], [-3.6, -1.56, 40.69], [-2.73, 0.66, 40.01], [-9.62, -4.47, 40.01], [-3.89, 6.85, 38.58], [-10.84, 1.69, 38.58], [-1.43, 0.84, 37.88], [-4.0, 0.49, 37.76], [-2.61, 7.01, 36.39], [-3.6, -1.56, 36.27], [-2.71, 0.66, 35.56], [-9.63, -4.47, 35.55], [-3.86, 6.86, 34.15], [-10.84, 1.69, 34.11], [-1.41, 0.84, 33.4], [-4.0, 0.5, 33.34], [-2.64, 7.05, 31.92], [-3.58, -1.53, 31.91], [-2.73, 0.76, 31.15], [-9.69, -4.37, 31.19], [-8.23, 2.04, 42.96], [-5.7, 2.38, 42.96], [-7.36, 4.27, 42.32], [-8.35, -4.31, 42.18], [-6.97, 2.21, 40.85], [-9.54, 1.87, 40.69], [-8.67, 4.09, 40.01], [-6.06, 4.44, 40.01], [-8.25, 2.04, 38.58], [-5.69, 2.37, 38.58], [-7.37, 4.27, 37.88], [-8.36, -4.31, 37.76], [-6.97, 2.21, 36.39], [-9.54, 1.87, 36.27], [-8.65, 4.08, 35.56], [-6.08, 4.44, 35.58], [-8.24, 2.04, 34.11], [-5.72, 2.37, 34.15], [-7.34, 4.23, 33.42], [-8.32, -4.33, 33.3], [-6.94, 2.17, 31.92], [-9.54, 1.86, 31.55], [-8.53, 4.14, 31.17], [-6.03, 4.45, 31.21], [-3.09, 2.72, 42.96], [-10.05, -2.42, 42.96], [-2.22, 4.95, 42.32], [-4.79, 4.61, 42.18], [-1.82, 2.9, 40.85], [-4.39, 2.55, 40.69], [-3.52, 4.78, 40.01], [-10.42, -0.36, 40.01], [-3.1, 2.73, 38.58], [-10.05, -2.43, 38.58], [-2.22, 4.95, 37.88], [-4.79, 4.61, 37.76], [-1.82, 2.9, 36.39], [-4.4, 2.55, 36.27], [-3.51, 4.78, 35.58], [-10.43, -0.35, 35.56], [-3.09, 2.74, 34.17], [-10.05, -2.42, 34.16], [-2.24, 4.99, 33.42], [-4.79, 4.62, 33.36], [-1.84, 2.91, 32.04], [-4.42, 2.54, 31.92], [-3.54, 4.77, 31.21], [-1.05, 5.07, 31.19], [-7.44, -2.08, 42.96], [-4.91, -1.74, 42.96], [-6.57, 0.15, 42.32], [-9.14, -0.19, 42.18], [-6.18, -1.9, 40.85], [-8.75, -2.25, 40.69], [-7.87, -0.02, 40.01], [-5.27, 0.33, 40.01], [-7.46, -2.07, 38.58], [-4.9, -1.74, 38.58], [-6.57, 0.15, 37.88], [-9.15, -0.19, 37.76], [-6.18, -1.9, 36.39], [-8.75, -2.25, 36.27], [-7.87, -0.02, 35.56], [-5.29, 0.33, 35.57], [-7.44, -2.07, 34.16], [-4.91, -1.74, 34.17], [-6.59, 0.16, 33.4], [-9.17, -0.16, 33.3], [-6.15, -1.92, 32.04], [-8.75, -2.25, 31.94], [-7.8, -0.14, 31.19], [-5.27, 0.24, 31.13]], "relaxed_positions_A": [[-6.33, -1.83, 7.44], [-7.92, -0.92, 9.0], [-6.33, -1.83, 10.56], [-7.92, -0.91, 13.61], [-6.33, -1.83, 15.18], [-7.92, -0.91, 16.74], [-6.33, -1.83, 19.82], [-7.92, -0.91, 21.39], [-6.33, -1.83, 22.95], [-7.92, -0.91, 26.01], [-6.35, -1.82, 27.58], [-7.93, -0.88, 29.13], [-7.92, 0.91, 7.44], [-9.5, 1.83, 9.0], [-7.92, 0.91, 10.56], [-9.5, 1.83, 13.61], [-7.92, 0.91, 15.18], [-9.5, 1.83, 16.74], [-7.92, 0.91, 19.82], [-9.5, 1.83, 21.39], [-7.92, 0.91, 22.95], [-9.52, 1.81, 25.97], [-7.95, 0.94, 27.56], [-9.52, 1.84, 29.17], [-4.75, 6.4, 7.44], [-4.75, -0.92, 9.0], [-4.75, 6.4, 10.56], [-4.75, -0.91, 13.61], [-3.17, -1.83, 15.18], [-4.75, -0.91, 16.74], [-3.17, -1.83, 19.82], [-4.75, -0.91, 21.39], [-3.17, -1.83, 22.95], [-4.75, -0.9, 26.05], [-3.18, -1.82, 27.64], [-4.8, -0.9, 29.2], [-4.75, 0.91, 7.44], [-6.34, 1.83, 9.0], [-4.75, 0.91, 10.56], [-6.33, 1.83, 13.61], [-4.75, 0.91, 15.18], [-6.33, 1.83, 16.74], [-4.75, 0.91, 19.82], [-6.33, 1.83, 21.39], [-4.75, 0.91, 22.95], [-6.33, 1.85, 26.05], [-4.77, 0.93, 27.62], [-6.4, 1.85, 29.22], [-6.33, 3.66, 7.44], [-7.92, 4.57, 9.0], [-6.33, 3.66, 10.56], [-7.92, 4.57, 13.61], [-6.33, 3.66, 15.18], [-7.92, 4.57, 16.74], [-6.33, 3.66, 19.82], [-7.92, 4.57, 21.39], [-6.33, 3.66, 22.95], [-7.91, 4.57, 26.03], [-6.34, 3.67, 27.62], [-6.41, -3.67, 29.15], [-1.58, 0.91, 7.44], [-3.17, 1.83, 9.0], [-1.58, 0.91, 10.56], [-3.17, 1.83, 13.61], [-1.58, 0.91, 15.18], [-3.17, 1.83, 16.74], [-1.58, 0.91, 19.82], [-3.17, 1.83, 21.39], [-1.58, 0.91, 22.95], [-3.2, 1.84, 26.04], [-1.6, 0.9, 27.56], [-3.15, 1.79, 29.19], [-3.17, 3.66, 7.44], [-4.75, 4.57, 9.0], [-3.17, 3.66, 10.56], [-4.75, 4.57, 13.61], [-3.17, 3.66, 15.18], [-4.75, 4.57, 16.74], [-3.17, 3.66, 19.82], [-4.75, 4.57, 21.39], [-3.17, 3.66, 22.95], [-4.75, 4.58, 26.07], [-3.18, 3.65, 27.63], [-4.75, 4.6, 29.26], [-9.5, 3.66, 7.44], [-9.5, -3.66, 9.0], [-9.5, 3.66, 10.56], [-9.5, -3.66, 13.61], [-7.92, -4.57, 15.18], [-9.5, -3.66, 16.74], [-7.92, -4.57, 19.82], [-9.5, -3.66, 21.39], [-7.92, -4.57, 22.95], [-9.53, -3.66, 25.99], [-9.53, 3.63, 27.54], [-9.52, -3.71, 29.12], [-9.5, -1.83, 7.44], [-1.58, 4.57, 9.0], [-9.5, -1.83, 10.56], [-1.58, 4.57, 13.61], [-9.5, -1.83, 15.18], [-1.58, 4.57, 16.74], [-9.5, -1.83, 19.82], [-1.58, 4.57, 21.39], [-9.5, -1.83, 22.95], [-1.61, 4.55, 26.04], [-9.5, -1.84, 27.58], [-1.54, 4.59, 29.16], [-1.58, 6.4, 7.44], [-3.17, 7.31, 9.0], [-1.58, 6.4, 10.56], [-3.17, 7.31, 13.61], [-1.58, 6.4, 15.18], [-3.17, 7.31, 16.74], [-1.58, 6.4, 19.82], [-3.17, 7.31, 21.39], [-1.58, 6.4, 22.95], [-3.2, 7.29, 26.03], [-1.57, 6.41, 27.57], [-3.15, 7.32, 29.21], [-3.87, 6.84, 42.99], [-10.84, 1.69, 42.99], [-1.41, 0.84, 42.35], [-3.99, 0.49, 42.21], [-2.6, 7.01, 40.88], [-3.59, -1.56, 40.72], [-2.72, 0.66, 40.04], [-9.61, -4.47, 40.04], [-3.88, 6.85, 38.61], [-10.83, 1.69, 38.61], [-1.42, 0.84, 37.91], [-3.99, 0.49, 37.79], [-2.6, 7.01, 36.42], [-3.59, -1.56, 36.3], [-2.71, 0.66, 35.59], [-9.62, -4.48, 35.59], [-3.87, 6.86, 34.17], [-10.83, 1.7, 34.14], [-1.4, 0.84, 33.47], [-4.0, 0.5, 33.36], [-2.62, 7.07, 31.94], [-3.57, -1.52, 31.93], [-2.72, 0.75, 31.15], [-9.62, -4.37, 31.2], [-8.22, 2.04, 42.99], [-5.69, 2.38, 42.99], [-7.35, 4.27, 42.35], [-8.34, -4.31, 42.21], [-6.96, 2.21, 40.88], [-9.53, 1.87, 40.72], [-8.66, 4.09, 40.04], [-6.05, 4.44, 40.04], [-8.24, 2.04, 38.61], [-5.68, 2.37, 38.61], [-7.36, 4.27, 37.91], [-8.35, -4.31, 37.79], [-6.96, 2.21, 36.42], [-9.53, 1.87, 36.3], [-8.64, 4.08, 35.58], [-6.06, 4.44, 35.6], [-8.23, 2.04, 34.14], [-5.7, 2.36, 34.17], [-7.32, 4.23, 33.45], [-8.32, -4.35, 33.33], [-6.94, 2.15, 31.94], [-9.52, 1.86, 31.53], [-8.55, 4.15, 31.21], [-6.01, 4.46, 31.19], [-3.08, 2.72, 42.99], [-10.04, -2.42, 42.99], [-2.21, 4.95, 42.35], [-4.78, 4.61, 42.21], [-1.81, 2.9, 40.88], [-4.39, 2.55, 40.72], [-3.51, 4.78, 40.04], [-10.41, -0.36, 40.04], [-3.09, 2.73, 38.61], [-10.04, -2.43, 38.61], [-2.21, 4.95, 37.91], [-4.78, 4.61, 37.79], [-1.81, 2.9, 36.42], [-4.39, 2.55, 36.3], [-3.5, 4.78, 35.59], [-10.43, -0.35, 35.58], [-3.1, 2.72, 34.19], [-10.03, -2.42, 34.19], [-2.24, 4.99, 33.44], [-4.78, 4.62, 33.35], [-1.82, 2.9, 32.08], [-4.42, 2.53, 31.93], [-3.53, 4.77, 31.2], [-1.0, 5.06, 31.21], [-7.43, -2.08, 42.99], [-4.9, -1.74, 42.99], [-6.56, 0.15, 42.35], [-9.13, -0.19, 42.21], [-6.17, -1.9, 40.88], [-8.74, -2.25, 40.72], [-7.87, -0.02, 40.04], [-5.26, 0.33, 40.04], [-7.45, -2.07, 38.61], [-4.89, -1.74, 38.61], [-6.57, 0.15, 37.91], [-9.14, -0.19, 37.79], [-6.17, -1.9, 36.42], [-8.74, -2.25, 36.3], [-7.87, -0.02, 35.59], [-5.28, 0.33, 35.59], [-7.44, -2.08, 34.19], [-4.88, -1.73, 34.19], [-6.58, 0.14, 33.47], [-9.16, -0.16, 33.32], [-6.13, -1.92, 32.07], [-8.73, -2.26, 32.0], [-7.84, -0.16, 31.19], [-5.26, 0.24, 31.11]], "largest_force_eV_per_A": 0.013}, "run_times": ["structure search with the learned potential PET-MAD and D3 (216 atoms): 359 s on 16 vCPUs (AMD EPYC).", "r²SCAN+rVV10 potentials and edges of a bulk crystal in our DFT code (6 atoms): 7 s on 16 vCPUs (AMD EPYC).", "HSE06 band edges of a bulk crystal in our DFT code (6 atoms): 10 s on 16 vCPUs (AMD EPYC).", "r²SCAN+rVV10 relaxation of a slab in our DFT code, 3 runs (96 to 216 atoms): 67 to 1,190 s each on 16 vCPUs (Intel Xeon).", "r²SCAN+rVV10 single point of a slab in our DFT code (216 atoms): 726 s on 60 vCPUs (Intel Xeon).", "r²SCAN+rVV10 single point of a slab in our DFT code, 2 runs (96 to 120 atoms): 249 to 274 s each on 16 vCPUs (Intel Xeon)."]}